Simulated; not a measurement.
{"series": "Os in place of Ru at the dislocations of Ru", "what_changes": "the dislocation", "about": "These values are gathered from the members' own records, and the series may have further members that aren't given here. A pair of members is compared in the methods that have both. The methods disagree on it if two put it in opposite orders, each by more than any stated margin, and it's otherwise too close to tell if one is within that margin. Signs are counted likewise. A percentage is null where the mean size is within the margin. Agreement between methods doesn't show that they're right.", "quantities": [{"quantity": "the binding energy at the best place found, in eV (positive for attraction)", "methods_and_checks": ["Plane-wave PAW DFT, on periodic arrays of dislocations 1 to 4 nm apart. PBEsol relaxed the structures, or RPBE those of Fe, Co and Ni, and the other methods are single points. This kind of calculation narrowly missed its check against measurements. r²SCAN gave 9 of 13 bindings within a factor of 1.5 (median error 18%), while H in Al, N in Fe, O in Ta and Ag in Al were 36 to 70% too weak. Differences between like cases had 13 of 16 signs right, but a median error of 53%, where 50% was allowed. That covers only the hosts Al, Fe, Ni, Cu, Ag, Ta and W."], "members": [{"member": "basal ⟨a⟩ edge dislocation", "PBEsol": 0.04, "r²SCAN": 0.05, "RPBE": 0.03}, {"member": "prismatic ⟨a⟩ edge dislocation", "PBEsol": 0.05, "r²SCAN": 0.04, "RPBE": 0.02}], "agreement": {"margin": 0.03, "all methods": {"on_each_member's_sign": {"agree": 0, "disagree": 0, "too_close_to_tell": 2}, "on_each_pair's_order": {"agree": 0, "disagree": 0, "too_close_to_tell": 1}}, "r²SCAN against PBEsol": {"on_each_member's_sign": {"agree": 2, "disagree": 0}, "on_each_pair's_order": {"agree": 0, "disagree": 0, "too_close_to_tell": 1}, "mean_difference": 0.0, "mean_absolute_difference_as_percent_of_the_mean_size": 22.2, "mean_absolute_difference_in_changes_between_members_as_percent_of_their_mean_size": null}, "RPBE against PBEsol": {"on_each_member's_sign": {"agree": 0, "disagree": 0, "too_close_to_tell": 2}, "on_each_pair's_order": {"agree": 0, "disagree": 0, "too_close_to_tell": 1}, "mean_difference": -0.02, "mean_absolute_difference_as_percent_of_the_mean_size": 44.4, "mean_absolute_difference_in_changes_between_members_as_percent_of_their_mean_size": null}}}]}